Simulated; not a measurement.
{"reaction": "Ru(C2H5)Cp(CO) + Si(OH)3(Si(OH)3) → Ru(Si(OH)3)2(C2H5)Cp(CO)", "site": "Si(OH)3(Si(OH)3) stands for an oxygen vacancy, which is an Si–Si bond. The surface is silica.", "fragment": "Ru(C2H5)Cp(CO) is a fragment of the precursor Ru(C2H5)Cp(CO)2, and the cost of making it is left out.", "what": "Oxidative addition. It breaks Si–Si, and makes Ru–Si and Ru–Si.", "abbreviations": {"Cp": "cyclopentadienyl, C5H5"}, "about": "In area-selective deposition, unwanted growth often starts at a few sites or flaws of the surface that should stay bare. This is one first reaction at such a site, of a precursor, a fragment of one, an inhibitor, a co-reactant or a by-product. The second reactant is a small molecule that stands for one site of a surface, and its other groups only cap the bonds that would go on into the solid. It's free in the gas, so it lacks the solid's stiffness, crowding and neighbouring sites, and a cap that bends round and binds can set a value or a trend. Each molecule is taken as a monomer, though some dimerise, as many of Al's do. The entropies and rates are those of two free molecules, so they don't give a chance of sticking to a surface. The reaction was listed by rule, so the same pair may react faster in another way, and its molecules may never have been made. A complex may be held by a cap, and needn't be the lowest. Formulas show which atoms were joined at the start, and no multiple bonds.", "method": {"program": "PySCF 2.15.1, in Gaussian basis sets with density fitting. Elements beyond Kr have scalar-relativistic core potentials, and lighter ones no relativity.", "search": "The learned potential OrbMol-v2 searched each molecule's shapes, conformers and spins. It sought the path from random guesses with the bonds half made, and by drawing the free molecules together, and followed each saddle down on both sides. Isomers of one complex are taken to interconvert freely.", "structures": "The lowest few forms of each molecule and the lowest path's saddles were relaxed in ωB97X-D3(BJ), in def2-TZVP with def2-SVP on C and H. So were that path's intermediates, and the reactants' complex and the deepest one where the potential binds them by over 34 kJ/mol, in one whole spin. That functional also gave the harmonic vibrations (by finite differences), the dipoles, the Mayer bond orders and the Hirshfeld charges, whose free atoms are spherical, spin-restricted Hartree–Fock ones.", "energies": "Single points on those structures in def2-TZVPD, with no counterpoise correction. ωB97M-V is the main method, and each molecule has the spin that is lowest in it. Open shells are unrestricted, and so is a singlet saddle, pair's complex or molecule with a partly filled d shell, where ωB97X-D3(BJ) finds that lower. Those states were tested for stability only in that functional, from which the others start. The d⁰ molecules of Cr, Ru and Os were tested too, unless a doubt says otherwise, but are taken as open shells only where all four functionals prefer that by 8 kJ/mol or more, since exact exchange favours it. Other singlet molecules are restricted and untested. r²SCAN has no exact exchange, and usually puts barriers too low. Spin–orbit coupling is left out, but for the levels of free O, OH and halogen atoms, which are from separate first-order PBE0 runs in our DFT code.", "thermal_terms": "Ideal gases at 1 bar, of rigid rotors with unscaled harmonic vibrations, each in one conformer. The entropy of modes under about 100 cm⁻¹ is damped by Grimme's formula. All the methods share these terms.", "rates": "Transition-state theory from the free reactants over each saddle, with Eckart's tunnelling. That is in series with their meeting, as hard spheres 5 Å across, and with the products' parting, by detailed balance with such a meeting (or for a single product, with its falling apart at kT/h). They're forward rates, in the limit of high pressure, with any complex in a steady state. An error of 10 kJ/mol changes one eightfold at 300 °C. The shared entropies' error can be tenfold too, and isn't in the spread."}, "known_errors": ["Against measurements on small molecules, ωB97M-V missed three of our five marks. Its reaction enthalpies are off by 7 kJ/mol on average (8%) in 27 cases with no transition metal, which passed, and by 20 (24%) in 14 with one, which missed. Its 16 rates of abstraction are off threefold on average, which passed. Its 12 other rates are off twentyfold, and their changes between like cases by 106%, which missed. The worst are its only two of transition metals: Ti(NMe2)4 with NH3 is ten million times too slow, for no known reason, and Fe(CO)4 with H2, which changes spin, 20,000 times too fast. Its 20 activation energies are off by 7 kJ/mol (42%), which missed. In that order CCSD(T), which lacks that Ti case, is off by 6%, 16%, elevenfold, eightfold and 21%. Four more cases have no calculated rate. Nearly all the rates are of silanes and germanes, and none is of Mo, W, Ru, Rh or Ir, nor of an exchange between centres, a silylation, an addition to an oxo or a transfer of O.", "In 47 random cases with a rate, most of them small, a separate search from other random starts gave one over ten times higher in 1 (2%), by 300,000 times, and over ten times lower in 2.", "DFT refines only the potential's lowest saddle for a stage, unless that fails. ", "No site's model was checked against a measurement on a surface. So a small difference between two sites may be chance."], "molecules": {"Ru(C2H5)Cp(CO)": {"spin": "singlet", "charges_e": ["Ru +0.29"], "dipole_D": 2.5, "symmetry_number": 1}, "Si(OH)3(Si(OH)3)": {"spin": "singlet", "reacting_bonds": ["Si–Si 2.32 Å, order 0.88"], "charges_e": ["Si +0.42"], "dipole_D": 0.12, "symmetry_number": 2}, "Ru(Si(OH)3)2(C2H5)Cp(CO)": {"spin": "singlet", "reacting_bonds": ["Ru–Si 2.38 Å, order 0.81", "Ru–Si 2.35 Å, order 0.79"], "charges_e": ["Ru +0.26"], "dipole_D": 2.76, "symmetry_number": 1}}, "the_parted_bond_in_the_product": "Si–Si 2.97 Å, order 0.13", "reaction_enthalpy_at_298_K_kJ_mol": {"ωB97M-V": -168.8, "PW6B95-D3(BJ)": -154.7, "PBE0-D3(BJ)": -158.7, "r²SCAN-D4": -161.5, "range": "14.1 kJ/mol, 9% of their mean size", "signs": "agree"}, "of_which_zero_point_kJ_mol": 18.7, "reaction_entropy_at_298_K_J_mol_K": -224.6, "ωB97M-V_reaction_free_energy_at_1_bar_kJ_mol": {"100 °C": -84.9, "200 °C": -62.4, "300 °C": -40.0, "400 °C": -17.7}, "paths": [{"whole_spin": "singlet", "tries": 560, "path": "The lowest found. A lower one may exist.", "stages": [{"imaginary_mode_cm-1": "218i", "enthalpy_over_the_free_reactants_at_298_K_kJ_mol": {"signs": "agree"}, "of_which_zero_point_kJ_mol": 10.7, "entropy_at_298_K_J_mol_K": -218.3, "parting": ["Si–Si 2.37 Å, order 0.78"], "forming": ["Ru–Si 2.97 Å, order 0.18", "Ru–Si 2.88 Å, order 0.28"], "charge_on_the_first_reactants_atoms_e": 0.12, "structure_Å": "Ru 0.00 0.00 0.00; C 1.44 -1.24 0.96; H 1.19 -1.20 2.04; H 1.29 -2.29 0.64; C 2.91 -0.88 0.78; H 3.13 0.13 1.15; H 3.22 -0.91 -0.28; H 3.58 -1.57 1.33; C -1.08 1.50 1.34; H -1.84 1.20 2.06; C -1.35 1.80 -0.05; H -2.33 1.87 -0.52; C -0.10 2.06 -0.67; H 0.05 2.33 -1.71; C 0.94 1.88 0.32; H 2.01 2.05 0.16; C 0.30 1.58 1.57; H 0.80 1.38 2.52; C 0.81 -0.63 -1.53; O 1.39 -0.93 -2.48; O -2.69 -3.29 -0.08; H -3.27 -3.81 0.49; Si -2.41 -1.71 0.33; O -1.31 -1.68 1.56; H -0.62 -2.35 1.55; O -3.71 -0.96 1.00; H -4.25 -0.55 0.32; Si -2.09 -0.77 -1.82; O -1.82 -2.15 -2.70; H -2.01 -2.96 -2.22; O -3.68 -0.24 -1.72; H -3.97 0.24 -2.51; O -1.53 0.38 -2.88; H -0.83 0.06 -3.46"}], "lowest_complexes_found": [{"what": "the reactants' complex", "enthalpy_over_the_free_reactants_at_298_K_kJ_mol": {"ωB97M-V": -43.8, "PW6B95-D3(BJ)": -42.1, "PBE0-D3(BJ)": -46.0, "r²SCAN-D4": -46.5, "range": "4.4 kJ/mol, 10% of their mean size", "signs": "agree"}, "entropy_at_298_K_J_mol_K": -193.5, "parting": ["Si–Si 2.32 Å, order 0.88"], "forming": ["Ru–Si 5.11 Å, order 0.00", "Ru–Si 4.49 Å, order 0.00"], "charge_on_the_first_reactants_atoms_e": 0.1}]}], "rates": {"°C": [100, 200, 300, 400], "log10_rate_constant_cm3_per_molecule_and_s": {"ωB97M-V": [-26.9, -24.9, -23.5, -22.6], "PW6B95-D3(BJ)": [-26.1, -24.2, -23.0, -22.2], "PBE0-D3(BJ)": [-26.8, -24.9, -23.5, -22.6], "r²SCAN-D4": [-25.2, -23.5, -22.5, -21.7], "range": [1.7, 1.4, 1.0, 0.9]}, "ωB97M-V_log10_chance_per_collision": [-17.2, -15.3, -14.0, -13.1], "ωB97M-V_limited_at_300_°C_by": "a saddle", "ωB97M-V_tunnelling_factor_at_the_highest_saddle": [1.0, 1.0, 1.0, 1.0]}, "run_times": ["search over shapes, conformers and spins, with the learned potential OrbMol-v2, 2 runs (14 to 20 atoms): 56 to 138 s each on 4 vCPUs (AMD EPYC).", "ωB97X-D3(BJ) relaxations and vibrations, and single points in four functionals, in PySCF, 2 runs (14 to 20 atoms): 511 to 1,433 s each on 8 vCPUs (AMD EPYC).", "search over shapes, conformers and spins, with the learned potential OrbMol-v2 (34 atoms): 520 s on 16 vCPUs (AMD EPYC).", "ωB97X-D3(BJ) relaxations and vibrations, and single points in four functionals, in PySCF, 2 runs (34 atoms): 9,154 to 10,501 s each on 32 vCPUs (AMD EPYC, Intel Xeon).", "search for a reaction's path, with the learned potential OrbMol-v2, 2 runs (34 atoms): 4,164 to 7,297 s each on 16 vCPUs (AMD EPYC).", "ωB97X-D3(BJ) saddle search and vibrations, and single points in four functionals, in PySCF (34 atoms): 7,728 s on 32 vCPUs (AMD EPYC).", "ωB97X-D3(BJ) relaxation of a complex, its vibrations, and single points in four functionals, in PySCF (34 atoms): 8,518 s on 32 vCPUs (Intel Xeon)."]}